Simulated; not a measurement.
{"subject": "Diffusion of Mg along the Σ7 (321)[-111] symmetric tilt boundary of Al (fcc)", "series": ["Solutes and the host's own atoms diffusing along the Σ7 (321)[-111] symmetric tilt boundary of Al (fcc), in which the moving element changes", "Diffusion of Mg along grain boundaries of Al (fcc), in which the boundary changes", "Diffusion of Mg along the Σ7 (321)[-111] symmetric tilt boundary of metals, in which the host changes"], "method": "Plane-wave PAW r²SCAN, at a cutoff of 300 eV, with no spin–orbit coupling, zero-point energy, tunnelling or entropy. The periodic cell has 208 sites and one defect, 10.2 Å from its images. Its size is fixed, as are the atoms at its second boundary, 14.3 Å away. The perfect crystal's cell has 108 sites, and meshes that are about as dense. A learned potential proposed the defect's forms and the hops between them, some of several atoms at once, within about 4.5 Å of the boundary. An optimiser of ours then relaxed on r²SCAN's forces the forms that might be lowest, and the forms and saddles of the lowest routes, aiming at 0.03 eV/Å, on 4 k-points and with a Gaussian smearing of 0.25 eV. Those runs had no spin. It passed by those of the host's hops that the potential, corrected by the case's DFT results, put about 0.3 eV or more under their route's top. Hops in which atoms pass from site to site in a ring round the cell were left out. Each relaxed hop was traced from end to end, in steps that move no atom by more than about 1 Å, so a short one may have no points but its ends and its top. No frequencies were calculated. Each energy is a single point on 17 k-points, with a search for lower electronic states, extrapolated from a smearing of 0.15 eV. There the program solves a few k-points and interpolates to the rest, and the search's trials take a coarser mesh. The other methods are such single points on r²SCAN's deciding structures, on 17 k-points, scaled to their own volume of Al: PBEsol (300 eV, lengths × 1.0048) and RPBE (300 eV, lengths × 1.0177). Lengths, charges and moments are r²SCAN's. A route is a chain of hops that carries Mg on without end, at least partly along the named direction, and its migration barrier is its highest point over that defect's lowest form. A guest and its vacancy or extra atom travel together, within about half the cell's width, so routes on which they part are left out. Each activation energy counts from the lowest state in its own cell, so where the boundary binds the mover it can have a higher one than the crystal and still carry more. An activation energy adds the cost of forming that defect from the lowest state of Mg in the same cell, with the host's atoms taken from or given to the perfect crystal.", "known_errors": "In random cases without a gap, a second search, twice as hard and on another potential, changed the easiest direction's value by 0.03 eV on average (2% of the mean value), and by over 0.1 eV in 4 of 32, and the other direction's by 0.02 eV on average (1% of the mean value), and by over 0.1 eV in 3 of 32. In tests, mostly of metals' grain boundaries, a new search in a cell of about twice the area changed the easiest direction's value by 0.15 eV on average (8% of the mean value), and by over 0.1 eV in 7 of 12, and the other direction's by 0.13 eV on average (6% of the mean value), and by over 0.1 eV in 3 of 11. One ordered boundary or interface at 0 K isn't a real one, which is more disordered and has many routes.", "lab_check": "This sort missed its lab check, of activation energies in metals. Differences between guests in one metal were off by 0.41 eV, or 148% of their measured size. Differences between metals' self-diffusion were off by 0.50 eV, or 54% of their measured size. Most guests' measurements are of the triple product, which includes segregation, and were compared with the route's top over the guest in the perfect crystal. The median of three of our higher-energy boundaries stood for a polycrystal. Each was taken in its easiest direction, though a real polycrystal needs the harder ones too.", "clean_boundary": {"method": "r²SCAN", "crystal": "fcc", "sigma": 7, "disorientation_deg": 38.21, "energy_J_m2": 0.642, "excess_volume_A": 0.44, "work_of_separation_J_m2": 1.57, "roomiest_hole_radius_A": 2.24, "roomiest_hole_radius_in_the_bulk_A": 2.0, "repeat_in_coincidence_cells": 1, "found_by": "A search of 1,942 trials on interatomic potentials, ranked by the learned PET-MAD, varied the grains' slide, the boundary's number of atoms and its repeat, at the crystal's composition. r²SCAN relaxed the lowest candidates, and this is the lowest of those that ended soundly, or the simplest that ties with it."}, "doubts": ["Some of these results are doubtful; see the notes after them."], "in_the_perfect_crystal": [{"defect": "Mg on a site", "searched": {"PET-MAD": {"starts": 5, "forms": 1}, "r²SCAN": {"forms": 1}}, "forms": [{"form": "A", "Mg": {"neighbours_A": {"Al": [2.85, 2.85, 2.85, 2.85, 2.85, 2.86, 2.86, 2.86, 2.86, 2.86, 2.86, 2.86]}, "next_atom_beyond_those_A": 3.99, "Voronoi_volume_A3": 16.5, "from_the_nearest_Al_site_A": 0.0}, "over_the_lowest_form_eV": {"r²SCAN": 0.0}}], "lowest_form_over_the_lowest_state_of_Mg_here_eV": {"r²SCAN": 0.0, "PBEsol": 0.0, "RPBE": 0.0}}, {"defect": "Mg in place of Al, with one Al vacancy", "searched": {"PET-MAD": {"starts": 20, "forms": 7, "paths": 21}, "r²SCAN": {"forms": 7, "paths": 2, "further_tops_looked_at": 7}}, "forms": [{"form": "A", "Mg": {"neighbours_A": {"Al": [2.85, 2.85, 2.85, 2.85, 2.86, 2.86, 2.86, 2.86, 2.86, 2.86, 2.87, 2.89]}, "next_atom_beyond_those_A": 3.98, "Voronoi_volume_A3": 16.5, "from_the_nearest_Al_site_A": 0.02}, "emptiest_Al_site_before_it_was_emptied": {"neighbours_A": {"Al": [2.82, 2.82, 2.82, 2.82, 2.82, 2.82, 2.82, 2.82, 2.82, 2.82, 2.82, 2.82]}, "next_atom_beyond_those_A": 3.99, "Voronoi_volume_A3": 15.9}, "nearest_atom_to_that_site_now_A": 2.74, "Mg_to_that_A": 5.63, "over_the_lowest_form_eV": {"r²SCAN": 0.0}}, {"form": "B", "Mg": {"neighbours_A": {"Al": [2.85, 2.85, 2.85, 2.85, 2.85, 2.86, 2.86, 2.86, 2.86, 2.86, 2.86, 2.86]}, "next_atom_beyond_those_A": 3.98, "Voronoi_volume_A3": 16.5, "from_the_nearest_Al_site_A": 0.01}, "emptiest_Al_site_before_it_was_emptied": {"neighbours_A": {"Al": [2.82, 2.82, 2.82, 2.82, 2.82, 2.82, 2.82, 2.82, 2.82, 2.82, 2.82, 2.82]}, "next_atom_beyond_those_A": 3.99, "Voronoi_volume_A3": 15.9}, "nearest_atom_to_that_site_now_A": 2.78, "Mg_to_that_A": 3.99, "over_the_lowest_form_eV": {"r²SCAN": 0.01}}, {"form": "C", "Mg": {"neighbours_A": {"Al": [2.81, 2.81, 2.82, 2.82, 2.84, 2.85, 2.9, 2.9, 2.9, 2.91, 2.94]}, "next_atom_beyond_those_A": 3.84, "Voronoi_volume_A3": 18.0, "from_the_nearest_Al_site_A": 0.12}, "emptiest_Al_site_before_it_was_emptied": {"neighbours_A": {"Al": [2.82, 2.82, 2.82, 2.82, 2.82, 2.82, 2.82, 2.82, 2.82, 2.82, 2.82, 2.82]}, "next_atom_beyond_those_A": 3.99, "Voronoi_volume_A3": 15.9}, "nearest_atom_to_that_site_now_A": 2.7, "Mg_to_that_A": 2.7, "over_the_lowest_form_eV": {"r²SCAN": 0.02}}, {"form": "D", "Mg": {"neighbours_A": {"Al": [2.85, 2.85, 2.85, 2.86, 2.86, 2.86, 2.86, 2.86, 2.86, 2.86, 2.86, 2.86]}, "next_atom_beyond_those_A": 3.99, "Voronoi_volume_A3": 16.5, "from_the_nearest_Al_site_A": 0.0}, "emptiest_Al_site_before_it_was_emptied": {"neighbours_A": {"Al": [2.82, 2.82, 2.82, 2.82, 2.82, 2.82, 2.82, 2.82, 2.82, 2.82, 2.82, 2.82]}, "next_atom_beyond_those_A": 3.99, "Voronoi_volume_A3": 15.9}, "nearest_atom_to_that_site_now_A": 2.78, "Mg_to_that_A": 6.31, "over_the_lowest_form_eV": {"r²SCAN": 0.04}}], "lowest_form_over_the_lowest_state_of_Mg_here_eV": {"r²SCAN": 0.72, "PBEsol": 0.75, "RPBE": 0.63}, "main_hops": [{"hop": 1, "between_forms": ["C", "C"], "atoms_that_move_A": [["Mg", 2.58]], "Mg_at_the_top": {"neighbours_A": {"Al": [2.65, 2.66, 2.66, 2.66, 3.09, 3.09, 3.09, 3.09]}, "next_atom_beyond_those_A": 3.68, "Voronoi_volume_A3": 20.6}, "top_over_its_two_ends_eV": {"r²SCAN": [0.61, 0.61]}, "top_over_the_lowest_form_eV": {"r²SCAN": 0.63}}, {"hop": 2, "between_forms": ["C", "B"], "atoms_that_move_A": [["Al", 2.71]], "Al_at_the_top": {"neighbours_A": {"Al": [2.58, 2.58, 2.6, 2.6, 3.02, 3.05, 3.1], "Mg": [3.04]}, "next_atom_beyond_those_A": 3.67, "Voronoi_volume_A3": 20.0}, "top_over_its_two_ends_eV": {"r²SCAN": [0.7, 0.71]}, "top_over_the_lowest_form_eV": {"r²SCAN": 0.72}}], "lowest_route_in_any_direction": {"hops_in_a_repeat": 7, "repeat_A": 2.83, "highest_hop": 2, "migration_barrier_eV": {"r²SCAN": 0.72, "PBEsol": 0.58, "RPBE": 0.55}}}, {"defect": "Mg as an interstitial, or on a site beside an interstitial Al atom", "not_calculated": "The learned potential put this defect's forms, and any routes that it found, over 1 eV above another's."}], "at_the_boundary": [{"defect": "Mg on a site", "searched": {"PET-MAD": {"starts": 32, "forms": 16}, "r²SCAN": {"forms": 2}}, "forms": [{"form": "A", "Mg": {"height_A": 0.86, "neighbours_A": {"Al": [2.87, 2.93, 2.93, 2.94, 2.94, 2.96, 2.97, 2.99, 3.07, 3.2, 3.24, 3.25, 3.53]}, "next_atom_beyond_those_A": 3.71, "Voronoi_volume_A3": 19.7, "from_the_nearest_Al_site_A": 0.18}, "over_the_lowest_form_eV": {"r²SCAN": 0.0}}], "lowest_form_over_the_lowest_state_of_Mg_here_eV": {"r²SCAN": 0.0, "PBEsol": 0.0, "RPBE": 0.0}}, {"defect": "Mg in place of Al, with one Al vacancy", "searched": {"PET-MAD": {"starts": 292, "forms": 274, "paths": 713}, "r²SCAN": {"forms": 10, "paths": 7, "further_tops_looked_at": 20}}, "forms": [{"form": "A", "Mg": {"height_A": 0.72, "neighbours_A": {"Al": [2.87, 2.9, 3.0, 3.02, 3.04, 3.05, 3.08, 3.1, 3.1, 3.2, 3.35, 3.38, 3.42, 3.61]}, "next_atom_beyond_those_A": 3.9, "Voronoi_volume_A3": 21.0, "from_the_nearest_Al_site_A": 0.41}, "emptiest_Al_site_before_it_was_emptied": {"height_A": 0.5, "neighbours_A": {"Al": [2.61, 2.67, 2.68, 2.7, 2.72, 2.72, 2.79, 2.8, 2.97, 3.15]}, "next_atom_beyond_those_A": 3.73, "Voronoi_volume_A3": 16.3}, "nearest_atom_to_that_site_now_A": 2.27, "Mg_to_that_A": 2.49, "over_the_lowest_form_eV": {"r²SCAN": 0.0}}, {"form": "B", "Mg": {"height_A": 0.84, "neighbours_A": {"Al": [2.85, 2.92, 2.94, 2.96, 2.97, 2.97, 2.99, 2.99, 3.04, 3.19, 3.24, 3.25, 3.51]}, "next_atom_beyond_those_A": 3.73, "Voronoi_volume_A3": 19.7, "from_the_nearest_Al_site_A": 0.22}, "emptiest_Al_site_before_it_was_emptied": {"height_A": 0.5, "neighbours_A": {"Al": [2.61, 2.67, 2.68, 2.7, 2.72, 2.72, 2.79, 2.8, 2.97, 3.15]}, "next_atom_beyond_those_A": 3.73, "Voronoi_volume_A3": 16.3}, "nearest_atom_to_that_site_now_A": 2.32, "Mg_to_that_A": 4.79, "over_the_lowest_form_eV": {"r²SCAN": 0.08}}, {"form": "C", "Mg": {"height_A": 0.79, "neighbours_A": {"Al": [2.86, 2.91, 2.91, 2.93, 2.93, 2.93, 2.96, 3.08, 3.23, 3.29, 3.31, 3.39]}, "next_atom_beyond_those_A": 3.68, "Voronoi_volume_A3": 20.6, "from_the_nearest_Al_site_A": 0.24}, "emptiest_Al_site_before_it_was_emptied": {"height_A": 0.7, "neighbours_A": {"Al": [2.67, 2.73, 2.73, 2.73, 2.76, 2.82, 2.82, 2.84, 2.97, 2.98, 3.22]}, "next_atom_beyond_those_A": 3.88, "Voronoi_volume_A3": 16.9}, "nearest_atom_to_that_site_now_A": 2.52, "Mg_to_that_A": 2.86, "over_the_lowest_form_eV": {"r²SCAN": 0.43}}, {"form": "D", "Mg": {"height_A": 0.64, "neighbours_A": {"Al": [2.72, 2.8, 2.84, 2.87, 2.88, 2.89, 2.89, 2.91, 3.02, 3.33]}, "next_atom_beyond_those_A": 3.98, "Voronoi_volume_A3": 20.6, "from_the_nearest_Al_site_A": 0.17}, "emptiest_Al_site_before_it_was_emptied": {"height_A": 1.02, "neighbours_A": {"Al": [2.79, 2.8, 2.83, 2.86, 2.91, 2.93, 2.94, 2.98, 3.04, 3.11, 3.16, 3.22]}, "next_atom_beyond_those_A": 3.64, "Voronoi_volume_A3": 18.7}, "nearest_atom_to_that_site_now_A": 2.71, "Mg_to_that_A": 2.82, "over_the_lowest_form_eV": {"r²SCAN": 0.83}}], "lowest_form_over_the_lowest_state_of_Mg_here_eV": {"r²SCAN": 0.23, "PBEsol": 0.25, "RPBE": 0.22}, "main_hops": [{"hop": 1, "between_forms": ["D", "one that isn't listed"], "atoms_that_move_A": [["Al", 2.66]], "Al_at_the_top": {"height_A": 0.41, "neighbours_A": {"Al": [2.59, 2.66, 2.71, 2.76, 2.88, 2.98, 3.12], "Mg": [3.23]}, "next_atom_beyond_those_A": 3.39, "Voronoi_volume_A3": 21.3}, "top_over_the_lowest_form_eV": {"r²SCAN": 0.92}}, {"hop": 2, "between_forms": ["one that isn't listed", "one that isn't listed"], "atoms_that_move_A": [["Mg", 2.7]], "Mg_at_the_top": {"height_A": 0.58, "neighbours_A": {"Al": [2.68, 2.7, 2.81, 2.92, 3.05, 3.34]}, "next_atom_beyond_those_A": 3.37, "Voronoi_volume_A3": 23.6}, "top_over_the_lowest_form_eV": {"r²SCAN": 1.0}}, {"hop": 3, "between_forms": ["D", "C"], "atoms_that_move_A": [["Mg", 2.7]], "Mg_at_the_top": {"height_A": 0.26, "neighbours_A": {"Al": [2.65, 2.73, 2.78, 2.88, 3.12, 3.23, 3.29, 3.29]}, "next_atom_beyond_those_A": 3.51, "Voronoi_volume_A3": 23.2}, "top_over_its_two_ends_eV": {"r²SCAN": [0.17, 0.58]}, "top_over_the_lowest_form_eV": {"r²SCAN": 1.01}}], "lowest_route_along_[-111]": {"hops_in_a_repeat": 9, "repeat_A": {"[-111]": 2.31, "[1-45]": 4.31}, "highest_hop": 3, "migration_barrier_eV": {"r²SCAN": 1.01, "PBEsol": 0.98, "RPBE": 0.87}}, "lowest_route_along_[1-45]": {"hops_in_a_repeat": 9, "repeat_A": {"[-111]": 2.31, "[1-45]": 4.31}, "highest_hop": 3, "migration_barrier_eV": {"r²SCAN": 1.01, "PBEsol": 0.98, "RPBE": 0.87}}}, {"defect": "Mg as an interstitial, or on a site beside an interstitial Al atom", "searched": {"PET-MAD": {"starts": 228, "forms": 87, "paths": 519}, "r²SCAN": {"forms": 5, "paths": 3}}, "forms": [{"form": "A", "Mg": {"height_A": 0.81, "neighbours_A": {"Al": [2.89, 2.94, 2.94, 2.94, 2.95, 2.96, 2.99, 3.0, 3.05, 3.27, 3.3, 3.3, 3.57]}, "next_atom_beyond_those_A": 3.73, "Voronoi_volume_A3": 20.0, "from_the_nearest_Al_site_A": 0.23}, "Al_atom_farthest_off_a_site": {"height_A": 0.66, "neighbours_A": {"Al": [2.47, 2.59, 2.6, 2.69, 2.73, 2.75, 2.78, 2.79, 2.91, 3.02]}, "next_atom_beyond_those_A": 3.58, "Voronoi_volume_A3": 15.4, "from_the_nearest_Al_site_A": 1.75}, "Mg_to_that_A": 5.06, "host_atoms_well_off_their_sites": 1, "over_the_lowest_form_eV": {"r²SCAN": 0.0}}, {"form": "B", "Mg": {"height_A": 0.58, "neighbours_A": {"Al": [2.82, 2.85, 2.86, 2.96, 3.03, 3.03, 3.03, 3.04, 3.05, 3.08, 3.12, 3.17, 3.18]}, "next_atom_beyond_those_A": 4.02, "Voronoi_volume_A3": 19.2, "from_the_nearest_Al_site_A": 0.14}, "Al_atom_farthest_off_a_site": {"height_A": 0.66, "neighbours_A": {"Al": [2.48, 2.59, 2.61, 2.69, 2.72, 2.76, 2.78, 2.84, 2.89], "Mg": [3.03]}, "next_atom_beyond_those_A": 3.61, "Voronoi_volume_A3": 15.4, "from_the_nearest_Al_site_A": 1.76}, "Mg_to_that_A": 3.03, "host_atoms_well_off_their_sites": 1, "over_the_lowest_form_eV": {"r²SCAN": 0.05}}, {"form": "C", "Mg": {"height_A": 1.88, "neighbours_A": {"Al": [2.78, 2.85, 2.86, 2.87, 2.87, 2.88, 2.9, 2.9, 2.91, 2.91, 2.97]}, "next_atom_beyond_those_A": 3.65, "Voronoi_volume_A3": 17.9, "from_the_nearest_Al_site_A": 0.09}, "Al_atom_farthest_off_a_site": {"height_A": 0.62, "neighbours_A": {"Al": [2.48, 2.6, 2.64, 2.66, 2.73, 2.73, 2.74, 2.83, 2.83, 3.12]}, "next_atom_beyond_those_A": 3.64, "Voronoi_volume_A3": 15.4, "from_the_nearest_Al_site_A": 1.73}, "Mg_to_that_A": 3.65, "host_atoms_well_off_their_sites": 1, "over_the_lowest_form_eV": {"r²SCAN": 0.42}}, {"form": "D", "Mg": {"height_A": 1.65, "neighbours_A": {"Al": [2.52, 2.73, 2.74, 2.75, 2.78, 2.84, 2.87, 3.03, 3.04, 3.06]}, "next_atom_beyond_those_A": 3.36, "Voronoi_volume_A3": 17.3, "from_the_nearest_Al_site_A": 0.63}, "Al_atom_farthest_off_a_site": {"height_A": 0.8, "neighbours_A": {"Mg": [2.52], "Al": [2.53, 2.56, 2.65, 2.69, 2.7, 2.78, 2.83, 2.88, 3.1]}, "next_atom_beyond_those_A": 3.52, "Voronoi_volume_A3": 14.9, "from_the_nearest_Al_site_A": 1.93}, "Mg_to_that_A": 2.52, "host_atoms_well_off_their_sites": 1, "over_the_lowest_form_eV": {"r²SCAN": 0.66}}], "lowest_form_over_the_lowest_state_of_Mg_here_eV": {"r²SCAN": 0.38, "PBEsol": 0.32, "RPBE": 0.3}, "main_hops": [{"hop": 1, "between_forms": ["C", "one that isn't listed"], "atoms_that_move_A": [["Al", 2.6], ["Al", 2.58], ["Al", 0.94], ["Al", 0.9]], "Al_at_the_top": {"height_A": 0.65, "neighbours_A": {"Al": [2.54, 2.55, 2.59, 2.79, 2.81, 2.86, 3.04], "Mg": [2.99]}, "next_atom_beyond_those_A": 3.3, "Voronoi_volume_A3": 18.1}, "top_over_the_lowest_form_eV": {"r²SCAN": 0.9}}, {"hop": 2, "between_forms": ["D", "C"], "atoms_that_move_A": [["Al", 2.87], ["Mg", 2.73], ["Al", 1.85], ["Al", 1.69]], "Mg_at_the_top": {"height_A": 1.56, "neighbours_A": {"Al": [2.61, 2.63, 2.77, 2.8, 2.87, 2.96, 3.09, 3.19]}, "next_atom_beyond_those_A": 3.28, "Voronoi_volume_A3": 19.3}, "top_over_its_two_ends_eV": {"r²SCAN": [0.3, 0.54]}, "top_over_the_lowest_form_eV": {"r²SCAN": 0.96}}, {"hop": 3, "between_forms": ["one that isn't listed", "D"], "atoms_that_move_A": [["Al", 2.86], ["Mg", 2.77], ["Al", 1.81], ["Al", 1.74]], "Mg_at_the_top": {"height_A": 1.71, "neighbours_A": {"Al": [2.65, 2.65, 2.79, 2.86, 2.87, 2.92, 2.95, 3.01, 3.03]}, "next_atom_beyond_those_A": 3.4, "Voronoi_volume_A3": 18.9}, "top_over_the_lowest_form_eV": {"r²SCAN": 0.97}}], "lowest_route_along_[-111]": {"hops_in_a_repeat": 3, "repeat_A": {"[-111]": 2.31, "[1-45]": 4.31}, "highest_hop": 3, "migration_barrier_eV": {"r²SCAN": 0.97, "PBEsol": 0.85, "RPBE": 0.8}}, "lowest_route_along_[1-45]": {"hops_in_a_repeat": 3, "repeat_A": {"[-111]": 2.31, "[1-45]": 4.31}, "highest_hop": 3, "migration_barrier_eV": {"r²SCAN": 0.97, "PBEsol": 0.85, "RPBE": 0.8}}}], "result": {"in the perfect crystal": {"carried_in_r²SCAN_by": "Mg in place of Al, with one Al vacancy", "activation_energy_eV": {"r²SCAN": 1.44, "PBEsol": 1.33, "RPBE": 1.18}}, "along [-111]": {"carried_in_r²SCAN_by": "Mg in place of Al, with one Al vacancy", "activation_energy_eV": {"r²SCAN": 1.24, "PBEsol": 1.17, "RPBE": 1.09}}, "along [1-45]": {"carried_in_r²SCAN_by": "Mg in place of Al, with one Al vacancy", "activation_energy_eV": {"r²SCAN": 1.24, "PBEsol": 1.17, "RPBE": 1.09}}, "segregation_energy_eV_negative_if_bound": {"r²SCAN": -0.39, "PBEsol": -0.32, "RPBE": -0.33}, "easiest_top_over_the_lowest_state_in_the_perfect_crystal_eV": {"r²SCAN": 0.85, "PBEsol": 0.84, "RPBE": 0.77}, "easiest_direction_less_the_perfect_crystal_eV": {"r²SCAN": -0.2, "PBEsol": -0.16, "RPBE": -0.09}, "agreement": "The methods agree on the sign. In r²SCAN, PBEsol and RPBE the activation energy is lower along the boundary. They span 0.11 eV, or 55% of the largest.", "with_the_segregation_energy_counted": {"about": "That difference plus the segregation energy is the change in the activation energy of the flux of Mg, while it's dilute and in equilibrium with the perfect crystal. A strongly bound one soon fills its sites, and then gains less.", "easiest_direction_less_the_perfect_crystal_eV": {"r²SCAN": -0.59, "PBEsol": -0.48, "RPBE": -0.42}, "agreement": "The methods agree on the sign. In r²SCAN, PBEsol and RPBE that flux has a lower activation energy along the boundary. They span 0.17 eV, or 29% of the largest."}, "log10_rates": {"about": "The common logarithm of (kT/h) exp(−E/kT), per second, with that activation energy as E. The prefactor is assumed, and entropies and correlation are left out, so it may be off by a few powers of ten.", "at_100_C": {"easiest direction": {"r²SCAN": -3.9, "PBEsol": -2.9, "RPBE": -1.8, "spread": 2.1}, "perfect crystal": {"r²SCAN": -6.6, "PBEsol": -5.1, "RPBE": -3.0, "spread": 3.6}}, "at_400_C": {"easiest direction": {"r²SCAN": 3.9, "PBEsol": 4.4, "RPBE": 5.0, "spread": 1.1}, "perfect crystal": {"r²SCAN": 2.4, "PBEsol": 3.2, "RPBE": 4.3, "spread": 1.9}}}}, "structures": {"of": "Mg in place of Al, with one Al vacancy, at the boundary, relaxed in r²SCAN", "cell_A": [[9.2253, -4.3147, 0.0], [9.2253, 8.6294, 0.0], [0.0, 0.0, 28.6391]], "boundary_at_z_A": 14.32, "symbols": "Al Al Al Al Al Al Al Al Al Al Al Al Al Al Al Al Al Al Al Al Al Al Al Al Al Al Al Al Al Al Al Al Al Al Al Al Al Al Al Al Al Al Al Al Al Al Al Al Al Al Al Al Al Al Al Al Al Al Al Al Al Al Al Al Al Al Al Al Al Al Al Al Al Al Al Al Al Al Al Al Al Al Al Al Al Al Al Al Al Al Al Al Al Al Al Al Al Al Al Al Al Al Al Al Al Al Al Al Al Al Al Al Al Al Al Al Al Al Al Al Al Al Al Al Al Al Al Al Al Al Al Al Al Al Al Al Al Al Al Al Al Al Al Al Al Al Al Al Al Al Al Al Al Al Al Al Al Al Al Al Al Al Al Al Al Al Al Al Al Al Al Al Al Al Al Al Al Al Al Al Al Al Al Al Al Al Al Al Al Al Al Al Al Al Al Al Al Al Al Al Al Al Al Al Al Al Mg", "lowest_form_A": [[0.85, 4.32, 0.5], [0.96, 1.6, 0.66], [-1.57, 3.04, 1.02], [3.22, 4.66, 1.96], [1.38, 3.29, 26.8], [1.42, 6.31, 27.45], [3.55, 4.68, 27.94], [7.77, 4.32, 0.5], [7.88, 1.6, 0.66], [5.35, 3.04, 1.02], [10.14, 4.66, 1.96], [8.3, 3.29, 26.8], [8.34, 6.31, 27.45], [10.47, 4.68, 27.94], [5.47, 8.63, 0.5], [5.58, 5.92, 0.66], [3.04, 7.36, 1.02], [7.83, 8.97, 1.96], [6.0, 7.6, 26.8], [6.04, 10.63, 27.45], [8.16, 8.99, 27.94], [12.38, 8.63, 0.5], [12.5, 5.92, 0.66], [9.96, 7.36, 1.02], [14.75, 8.97, 1.96], [12.91, 7.6, 26.8], [12.96, 10.63, 27.45], [15.08, 8.99, 27.94], [0.91, 6.21, 2.44], [0.9, 3.34, 3.0], [-1.37, 4.9, 3.42], [3.23, 6.48, 4.01], [3.23, 3.7, 4.59], [0.92, 5.23, 5.1], [0.93, 2.45, 5.65], [-1.36, 4.0, 6.17], [3.24, 5.54, 6.71], [0.94, 7.07, 7.26], [0.95, 4.31, 7.82], [0.95, 1.53, 8.33], [-1.34, 3.07, 8.87], [3.26, 4.6, 9.41], [0.97, 6.15, 10.0], [0.99, 3.38, 10.56], [-1.34, 4.89, 11.0], [3.28, 6.43, 11.56], [3.31, 3.73, 12.23], [1.07, 5.23, 12.78], [1.06, 2.46, 13.47], [-1.25, 3.91, 13.61], [1.19, 7.06, 14.94], [-0.94, 3.98, 16.24], [1.36, 2.49, 16.53], [1.36, 5.26, 17.13], [3.61, 3.72, 17.68], [-0.94, 2.14, 18.27], [-0.96, 4.92, 18.87], [1.35, 3.39, 19.33], [1.35, 6.16, 19.88], [3.64, 4.61, 20.44], [-0.94, 3.08, 21.0], [1.35, 1.54, 21.52], [1.36, 4.31, 22.06], [1.36, 7.08, 22.6], [3.65, 5.54, 23.15], [-0.93, 4.0, 23.69], [1.37, 2.44, 24.19], [1.35, 5.24, 24.77], [3.7, 3.71, 25.27], [-0.93, 2.15, 25.82], [-0.91, 4.86, 26.57], [7.83, 6.21, 2.43], [7.82, 3.34, 3.0], [5.54, 4.9, 3.42], [10.15, 6.48, 4.01], [10.15, 3.7, 4.59], [7.84, 5.23, 5.09], [7.85, 2.45, 5.64], [5.55, 4.0, 6.16], [10.16, 5.55, 6.71], [7.86, 7.08, 7.23], [7.86, 4.3, 7.78], [7.88, 1.52, 8.33], [5.58, 3.06, 8.85], [10.17, 4.59, 9.4], [7.88, 6.18, 9.88], [7.9, 3.35, 10.47], [5.58, 4.89, 10.95], [10.19, 6.47, 11.5], [10.18, 3.72, 12.2], [7.91, 5.31, 12.46], [7.9, 2.29, 13.17], [5.73, 3.91, 13.61], [8.28, 4.35, 14.84], [8.23, 7.05, 14.96], [10.75, 5.59, 15.29], [5.93, 3.96, 16.26], [8.24, 2.41, 16.74], [8.26, 5.29, 17.32], [10.54, 3.72, 17.73], [5.95, 2.14, 18.31], [5.94, 4.91, 18.88], [8.26, 3.38, 19.4], [8.27, 6.17, 19.95], [10.57, 4.61, 20.46], [5.97, 3.07, 21.0], [8.28, 1.53, 21.53], [8.28, 4.3, 22.08], [8.28, 7.09, 22.61], [10.58, 5.54, 23.15], [5.99, 4.0, 23.7], [8.29, 2.43, 24.2], [8.27, 5.24, 24.78], [10.62, 3.71, 25.26], [5.99, 2.15, 25.82], [6.01, 4.86, 26.57], [5.52, 10.53, 2.43], [5.51, 7.66, 3.0], [3.24, 9.21, 3.42], [7.84, 10.79, 4.01], [7.84, 8.02, 4.58], [5.54, 9.55, 5.09], [5.54, 6.76, 5.64], [3.24, 8.32, 6.16], [7.85, 9.86, 6.71], [5.56, 11.4, 7.24], [5.56, 8.62, 7.78], [5.56, 5.84, 8.3], [3.26, 7.37, 8.86], [7.88, 8.92, 9.4], [5.58, 10.5, 9.9], [5.58, 7.69, 10.45], [3.25, 9.2, 10.95], [7.91, 10.76, 11.55], [7.88, 8.06, 12.22], [5.57, 9.63, 12.48], [5.6, 6.65, 13.08], [3.36, 8.26, 13.63], [6.0, 8.61, 14.84], [5.93, 11.32, 14.97], [8.41, 9.9, 15.33], [3.63, 8.3, 16.28], [5.93, 6.7, 16.73], [5.97, 9.6, 17.31], [8.24, 8.03, 17.72], [3.63, 6.45, 18.29], [3.65, 9.23, 18.9], [5.96, 7.69, 19.39], [5.97, 10.5, 19.93], [8.27, 8.93, 20.45], [3.66, 7.38, 21.0], [5.96, 5.85, 21.54], [5.97, 8.62, 22.07], [5.98, 11.4, 22.61], [8.27, 9.86, 23.15], [3.68, 8.32, 23.69], [5.98, 6.74, 24.2], [5.96, 9.55, 24.77], [8.31, 8.03, 25.27], [3.68, 6.46, 25.82], [3.7, 9.17, 26.57], [12.44, 10.52, 2.44], [12.43, 7.66, 3.0], [10.16, 9.21, 3.43], [14.76, 10.79, 4.01], [14.76, 8.02, 4.59], [12.46, 9.55, 5.1], [12.46, 6.76, 5.64], [10.17, 8.32, 6.17], [14.78, 9.86, 6.71], [12.48, 11.4, 7.24], [12.48, 8.62, 7.78], [12.48, 5.84, 8.31], [10.19, 7.4, 8.86], [14.8, 8.92, 9.4], [12.49, 10.5, 9.9], [12.5, 7.69, 10.46], [10.17, 9.26, 11.02], [14.82, 10.75, 11.52], [14.77, 8.06, 12.26], [12.48, 9.62, 12.48], [12.43, 6.61, 13.12], [10.29, 8.28, 13.62], [12.95, 8.58, 14.83], [12.84, 11.26, 14.91], [15.37, 9.89, 15.26], [10.56, 8.29, 16.27], [12.88, 6.71, 16.75], [12.88, 9.6, 17.3], [15.18, 8.05, 17.7], [10.57, 6.46, 18.32], [10.57, 9.26, 18.85], [12.88, 7.7, 19.4], [12.88, 10.49, 19.93], [15.19, 8.93, 20.45], [10.59, 7.4, 20.99], [12.89, 5.85, 21.54], [12.89, 8.63, 22.08], [12.89, 11.4, 22.61], [15.19, 9.86, 23.15], [10.6, 8.32, 23.69], [12.9, 6.74, 24.2], [12.88, 9.55, 24.77], [15.23, 8.03, 25.27], [10.6, 6.46, 25.82], [10.62, 9.17, 26.57], [3.62, 5.52, 15.04]], "top_of_the_easiest_route_A": [[0.85, 4.32, 0.5], [0.96, 1.6, 0.66], [-1.57, 3.04, 1.02], [3.22, 4.66, 1.96], [1.38, 3.29, 26.8], [1.42, 6.31, 27.45], [3.55, 4.68, 27.94], [7.77, 4.32, 0.5], [7.88, 1.6, 0.66], [5.35, 3.04, 1.02], [10.14, 4.66, 1.96], [8.3, 3.29, 26.8], [8.34, 6.31, 27.45], [10.47, 4.68, 27.94], [5.47, 8.63, 0.5], [5.58, 5.92, 0.66], [3.04, 7.36, 1.02], [7.83, 8.97, 1.96], [6.0, 7.6, 26.8], [6.04, 10.63, 27.45], [8.16, 8.99, 27.94], [12.38, 8.63, 0.5], [12.5, 5.92, 0.66], [9.96, 7.36, 1.02], [14.75, 8.97, 1.96], [12.91, 7.6, 26.8], [12.96, 10.63, 27.45], [15.08, 8.99, 27.94], [0.89, 6.22, 2.42], [0.87, 3.36, 2.99], [-1.4, 4.92, 3.42], [3.19, 6.51, 4.0], [3.18, 3.74, 4.58], [0.88, 5.27, 5.09], [0.87, 2.49, 5.63], [-1.43, 4.04, 6.15], [3.17, 5.59, 6.7], [0.87, 7.14, 7.23], [0.86, 4.36, 7.78], [0.86, 1.6, 8.31], [-1.44, 3.14, 8.86], [3.15, 4.67, 9.39], [0.85, 6.25, 9.91], [0.86, 3.45, 10.51], [-1.49, 4.96, 10.98], [3.15, 6.51, 11.51], [3.15, 3.82, 12.3], [0.82, 5.38, 12.55], [0.65, 2.41, 13.2], [1.53, 4.28, 14.83], [1.35, 6.98, 15.0], [3.91, 5.56, 15.34], [-0.83, 3.78, 16.3], [1.45, 2.33, 16.74], [1.44, 5.21, 17.33], [3.72, 3.65, 17.76], [-0.86, 2.04, 18.37], [-0.88, 4.83, 18.89], [1.43, 3.31, 19.41], [1.42, 6.1, 19.96], [3.72, 4.55, 20.48], [-0.88, 3.01, 21.03], [1.42, 1.47, 21.55], [1.41, 4.26, 22.1], [1.41, 7.04, 22.63], [3.7, 5.5, 23.16], [-0.9, 3.97, 23.72], [1.4, 2.39, 24.22], [1.38, 5.21, 24.78], [3.72, 3.69, 25.28], [-0.91, 2.13, 25.83], [-0.9, 4.85, 26.57], [7.81, 6.23, 2.42], [7.79, 3.36, 2.99], [5.52, 4.93, 3.42], [10.11, 6.51, 3.99], [10.11, 3.74, 4.58], [7.8, 5.28, 5.06], [7.79, 2.49, 5.62], [5.49, 4.05, 6.14], [10.1, 5.6, 6.68], [7.79, 7.15, 7.23], [7.78, 4.39, 7.7], [7.78, 1.57, 8.28], [5.46, 3.13, 8.81], [10.11, 4.68, 9.37], [7.78, 6.27, 9.88], [7.78, 3.51, 10.26], [5.46, 4.94, 10.93], [10.1, 6.56, 11.49], [10.23, 3.89, 12.24], [7.84, 5.43, 12.49], [7.9, 2.73, 12.72], [5.66, 3.98, 13.63], [8.34, 4.22, 14.83], [8.3, 6.93, 14.99], [10.78, 5.49, 15.41], [6.02, 3.85, 16.28], [8.29, 2.23, 16.69], [8.36, 5.19, 17.33], [10.61, 3.63, 17.75], [6.04, 2.06, 18.34], [6.04, 4.84, 18.91], [8.34, 3.3, 19.4], [8.35, 6.1, 19.95], [10.64, 4.55, 20.47], [6.03, 3.01, 21.02], [8.33, 1.47, 21.55], [8.33, 4.26, 22.08], [8.33, 7.04, 22.63], [10.62, 5.5, 23.16], [6.02, 3.97, 23.71], [8.32, 2.4, 24.21], [8.3, 5.21, 24.78], [10.64, 3.69, 25.28], [6.0, 2.13, 25.83], [6.01, 4.85, 26.57], [5.5, 10.54, 2.42], [5.49, 7.68, 2.99], [3.21, 9.24, 3.43], [7.8, 10.82, 4.0], [7.8, 8.05, 4.58], [5.49, 9.59, 5.09], [5.48, 6.81, 5.63], [3.19, 8.36, 6.15], [7.78, 9.91, 6.71], [5.49, 11.45, 7.23], [5.48, 8.68, 7.77], [5.47, 5.9, 8.3], [3.18, 7.44, 8.84], [7.77, 9.01, 9.41], [5.46, 10.56, 9.89], [5.49, 7.75, 10.46], [3.19, 9.3, 10.94], [7.72, 10.9, 11.56], [7.76, 8.16, 12.27], [5.47, 9.68, 12.52], [5.43, 6.62, 13.07], [3.36, 8.28, 13.66], [6.07, 8.51, 14.82], [6.09, 11.15, 15.04], [8.52, 9.74, 15.44], [3.72, 8.21, 16.3], [6.05, 6.62, 16.76], [6.07, 9.49, 17.34], [8.36, 7.94, 17.74], [3.73, 6.38, 18.34], [3.72, 9.16, 18.89], [6.04, 7.62, 19.42], [6.04, 10.42, 19.96], [8.34, 8.85, 20.49], [3.73, 7.33, 21.02], [6.03, 5.79, 21.55], [6.03, 8.57, 22.1], [6.02, 11.35, 22.63], [8.32, 9.82, 23.16], [3.72, 8.28, 23.71], [6.01, 6.71, 24.22], [5.99, 9.53, 24.79], [8.34, 8.01, 25.28], [3.7, 6.45, 25.83], [3.71, 9.17, 26.58], [12.42, 10.54, 2.42], [12.41, 7.68, 2.99], [10.13, 9.24, 3.43], [14.72, 10.82, 4.0], [14.72, 8.05, 4.58], [12.41, 9.59, 5.08], [12.41, 6.81, 5.63], [10.11, 8.37, 6.15], [14.7, 9.91, 6.69], [12.39, 11.45, 7.23], [12.4, 8.68, 7.78], [12.4, 5.91, 8.3], [10.09, 7.46, 8.84], [14.68, 8.99, 9.38], [12.38, 10.57, 9.92], [12.39, 7.78, 10.46], [10.04, 9.32, 10.97], [14.69, 10.82, 11.53], [14.59, 8.07, 12.17], [12.34, 9.72, 12.55], [12.3, 6.66, 13.19], [10.2, 8.34, 13.61], [13.3, 8.62, 14.77], [12.92, 11.29, 15.0], [10.73, 8.2, 16.24], [13.0, 6.66, 16.68], [13.0, 9.51, 17.29], [15.26, 7.95, 17.77], [10.67, 6.38, 18.31], [10.66, 9.15, 18.89], [12.96, 7.62, 19.39], [12.95, 10.42, 19.95], [15.25, 8.86, 20.49], [10.65, 7.33, 21.02], [12.94, 5.79, 21.55], [12.94, 8.57, 22.09], [12.94, 11.35, 22.63], [15.23, 9.82, 23.17], [10.64, 8.28, 23.71], [12.93, 6.71, 24.21], [12.91, 9.53, 24.78], [15.25, 8.01, 25.28], [10.62, 6.45, 25.83], [10.63, 9.16, 26.57], [-1.98, 4.86, 14.06]]}, "notes_on_the_results": {"doubts": ["For Mg as an interstitial, or on a site beside an interstitial Al atom, at the boundary: its highest hop along [-111] moves 4 atoms at once, by 9.2 Å in all, in a cell only 10.2 Å wide, so its barrier may depend on that width.", "For Mg as an interstitial, or on a site beside an interstitial Al atom, at the boundary: its highest hop along [1-45] moves 4 atoms at once, by 9.2 Å in all, in a cell only 10.2 Å wide, so its barrier may depend on that width."]}, "run_times": ["search for forms and paths on the learned potential PET-MAD, 17 runs (107 to 209 atoms): 2 to 4,137 s each on 8 vCPUs (AMD EPYC, Intel Xeon).", "search for forms and paths on the learned potential PET-MAD, 2 runs (207 to 209 atoms): 4,303 to 4,789 s each on 16 vCPUs (AMD EPYC, Intel Xeon).", "force constants on the learned potential PET-MAD, from which DFT's optimiser starts, 11 runs (207 to 209 atoms): 70 to 314 s each on 8 vCPUs (AMD EPYC, Intel Xeon).", "r²SCAN relaxations of forms, paths and saddles in the DFT code, 13 runs (207 to 209 atoms): 9 to 119 s each on one H100.", "r²SCAN single point, with a search for lower electronic states, in the DFT code, 21 runs (107 to 209 atoms): 13 to 28 s each on one H100.", "PBEsol stresses of the perfect crystal, for its lattice, in the DFT code (1 atoms): 4 s on 16 vCPUs (AMD EPYC).", "PBEsol single point, with a search for lower electronic states, in the DFT code, 11 runs (107 to 209 atoms): 11 to 29 s each on one H100.", "RPBE stresses of the perfect crystal, for its lattice, in the DFT code (1 atoms): 4 s on 16 vCPUs (AMD EPYC).", "RPBE single point, with a search for lower electronic states, in the DFT code, 12 runs (107 to 209 atoms): 11 to 20 s each on one H100.", "PBEsol single point, with a search for lower electronic states, in the DFT code, 2 runs (208 to 209 atoms): 104 to 221 s each on 16 vCPUs (AMD EPYC, AMD EPYC 9755).", "r²SCAN single point, with a search for lower electronic states, in the DFT code (208 atoms): 19 s on one H200.", "RPBE single point, with a search for lower electronic states, in the DFT code (208 atoms): 112 s on 16 vCPUs (AMD EPYC).", "r²SCAN relaxations of forms, paths and saddles in the DFT code, 6 runs (107 to 108 atoms): 61 to 227 s each on 8 vCPUs (AMD EPYC, Intel Xeon).", "r²SCAN single point, with a search for lower electronic states, in the DFT code (108 atoms): 56 s on 16 vCPUs (Intel Xeon).", "r²SCAN single point, with a search for lower electronic states, in the DFT code (108 atoms): 95 s on 8 vCPUs (AMD EPYC).", "PBEsol single point, with a search for lower electronic states, in the DFT code (108 atoms): 39 s on 8 vCPUs (AMD EPYC).", "RPBE single point, with a search for lower electronic states, in the DFT code (108 atoms): 50 s on 8 vCPUs (AMD EPYC)."]}